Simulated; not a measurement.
{"formula": "Ca2MnN3", "space_group": "C2/c", "property": "effective masses", "method": {"name": "r²SCAN without spin–orbit coupling or phonons, as the bare bands' conductivity masses, averaged over each edge's carriers at 300 K", "program": "The DFT code and BoltzTraP2 26.3.1", "known_error": "We have no test on magnets, whose masses depend strongly on the functional."}, "notes": ["A carrier's mass is the harmonic mean over directions.", "The distance to the next band is the least at one k-point, among the states within 0.1 eV of the edge.", "The moments are held in their order, which a real crystal may have lost at 300 K. Another order, even of nearly the same energy, can halve or double a heavy mass.", "The remaining notes are on the crystal's structure and ground state.", "r²SCAN can choose the wrong magnetic order, or give one to a crystal that really has none."], "caution": "Some of these results are doubtful; see the notes after them.", "structure": {"cell": {"a": 5.395, "b": 10.339, "c": 11.547, "beta": 91.78}, "sites": [["Ca", "8f", 0.2395, 0.2012, 0.3535], ["Ca", "8f", 0.2414, 0.1107, 0.9236], ["Mn", "8f", 0.2416, 0.4984, 0.8379], ["N", "4e", 0, 0.4282, 0.25], ["N", "4e", 0, 0.9819, 0.25], ["N", "8f", 0.2085, 0.3345, 0.8664], ["N", "8f", 0.2355, 0.0935, 0.5393]], "relaxed_in": "r²SCAN", "starting_structure": "a guess, made by putting other elements into another crystal's structure, and relaxing or resizing it with learned potentials"}, "values": {"electron_mass_mₑ": 1.6, "electron_masses_by_direction_mₑ": {"along b": 1.2, "at 11° from the normal to the ab plane": 1.4, "at 11° from a": 3.0}, "electron_density_of_states_mass_mₑ": 1.9, "effective_density_of_conduction_states_at_300_K_per_cm3": 6.5e+19, "distance_to_the_next_conduction_band_of_its_spin_eV": 0.07, "hole_mass_mₑ": 2.6, "hole_masses_by_direction_mₑ": {"along a": 1.1, "normal to the ab plane": 5.6, "along b": 8.6}, "hole_density_of_states_mass_mₑ": 2.9, "effective_density_of_valence_states_at_300_K_per_cm3": 1.3e+20, "distance_to_the_next_valence_band_of_its_spin_eV": 0.0}, "ground_state": {"method": "r²SCAN", "program": "dft", "energy_above_hull_meV_per_atom": 0, "magnetic_order": "antiferromagnetic"}, "notes_on_the_results": {"notes": ["The gap of these bands, 0.53 eV, is well under HSE06's, 1.78, but HSE06 can overstate the gaps of such compounds, so either may be the nearer.", "The real crystal may be a metal, without these band edges.", "The magnetic cell is twice as large as the crystal's primitive cell. That folds the bands, so the next band can be the same one, brought from another wavevector.", "The remaining notes are on the crystal's structure and ground state.", "Without a U, the gap in r²SCAN of a compound with moments on an open d shell can be several times too narrow."]}, "run_times": {"this_property": ["r²SCAN single point with band energies, 6 runs (48 atoms, 64 k-points, spin-polarised): from 40 s (bands at 1 k-point) to 6.7 min (bands at 320 k-points) on 16 vCPUs (AMD EPYC), summing to 19 min.", "BoltzTraP2, band interpolation and Boltzmann transport (48 atoms, 24 bands, 464 irreducible k-points): 6 s on 4 vCPUs (AMD EPYC).", "Together these used 5.1 vCPU-hours."]}}